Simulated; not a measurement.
{"material": "amorphous Sb₁₅Se₇₄.₈S₁₀.₂", "family": "chalcogenide glasses", "design": {"Ge": 0, "As": 0, "Sb": 15, "Si": 0, "Ga": 0, "chalcogens": {"Se": 88, "S": 12}}, "nominal_atomic_percent": {"Sb": 15, "Se": 74.8, "S": 10.2}, "method": "One small cell of this glass. Two learned potentials were used, both NEPs fitted to r²SCAN-D3. The second is the first, fitted further with 1,739 structures of Sb with S, Se or Te. The second quenched this cell from the melt, at the density of its own larger glasses. The first's quench, which is also among the runs, only gave the glass's own record its density. r²SCAN-D3 in the DFT code relaxed the atoms without spin, with the volume held, and HSE06 was run on the result. A gap lies between a cell's highest filled and lowest empty levels at Γ. The gap without tail states leaves about four orbitals per hundred atoms out of each band. The formation energy is from the elements' crystals, with no correction. The quench is many orders of magnitude faster than any real melt's, and the glass has no hydrogen or pores, so a deposited film may be denser or lighter. This composition may crystallise or unmix when it is really melted. The potentials' structures are approximate, which can leave the gaps a little too narrow, and the second's haven't been compared with measurements. No glass with Sb and without Ge was compared with measurements.", "check_against_measurements": "None of these values has been checked against measurements.", "atoms_in_the_cell": {"S": 8, "Sb": 12, "Se": 59}, "shows_crystalline_order": false, "formation_energy_ev_per_atom": 0.006, "r2scan_gap_ev": null, "r2scan_gap_without_tail_states_ev": 1.505, "hse06_gap_ev": null, "hse06_gap_without_tail_states_ev": 2.062, "relaxation": {"converged": true, "largest_force_left_ev_per_angstrom": 0.034}, "structure_from_the_learned_potential": {"cubic_cell_side_angstrom": 13.551, "positions_angstrom": {"S": [[11.354, 1.115, 11.117], [11.33, 13.055, 12.398], [11.399, 6.358, 0.778], [13.177, 1.332, 4.479], [8.401, 8.905, 8.409], [1.479, 2.867, 11.005], [9.024, 1.243, 8.556], [4.697, 8.852, 13.069]], "Sb": [[6.691, 11.695, 8.861], [3.064, 10.745, 7.696], [7.827, 3.346, 3.794], [0.823, 4.686, 12.499], [3.779, 3.658, 1.587], [11.707, 3.764, 3.092], [7.35, 7.721, 6.516], [1.357, 0.978, 12.556], [9.95, 7.532, 9.715], [0.3, 0.056, 2.422], [11.747, 10.362, 0.694], [10.119, 0.557, 0.789]], "Se": [[8.137, 3.531, 13.457], [2.417, 7.682, 9.459], [8.729, 8.831, 4.59], [12.218, 9.031, 2.907], [11.517, 4.42, 8.367], [9.233, 4.394, 7.721], [10.012, 5.669, 2.323], [13.457, 6.517, 5.745], [12.753, 4.357, 6.365], [0.153, 7.271, 10.078], [3.217, 5.436, 3.443], [10.75, 0.067, 9.235], [7.665, 1.406, 10.293], [11.421, 12.441, 2.426], [1.328, 11.71, 3.897], [7.05, 2.184, 1.531], [4.125, 13.443, 1.423], [3.633, 8.731, 6.069], [9.148, 5.886, 5.903], [8.36, 7.207, 11.798], [10.947, 9.842, 10.467], [13.057, 9.846, 7.127], [9.853, 11.685, 6.646], [6.201, 4.218, 12.336], [4.916, 2.724, 5.954], [4.718, 10.188, 9.601], [8.058, 11.242, 11.136], [0.438, 0.443, 7.686], [3.65, 4.257, 8.918], [5.412, 6.118, 3.871], [5.649, 0.477, 9.505], [3.259, 5.736, 12.637], [1.215, 3.472, 1.249], [4.882, 10.259, 4.742], [11.827, 2.533, 0.74], [4.713, 12.142, 6.158], [0.997, 11.267, 0.253], [9.076, 9.563, 0.648], [2.029, 10.333, 2.137], [13.155, 7.192, 1.868], [6.926, 5.717, 10.664], [11.796, 7.936, 6.619], [8.443, 11.135, 4.843], [5.468, 8.85, 1.56], [2.706, 6.089, 7.764], [6.919, 12.333, 12.857], [5.693, 4.028, 7.799], [6.304, 6.657, 1.759], [2.7, 7.908, 13.332], [1.568, 12.597, 10.797], [3.966, 1.107, 12.972], [10.036, 2.053, 4.081], [3.565, 1.443, 3.099], [8.059, 11.554, 1.266], [2.436, 0.215, 8.937], [6.827, 1.517, 5.382], [12.017, 11.411, 5.736], [13.252, 9.43, 10.879], [1.427, 1.361, 5.732]]}}, "structure_relaxed_by_dft": {"cubic_cell_side_angstrom": 13.551, "positions_angstrom": {"S": [[12.068, 0.834, 10.82], [11.787, 12.837, 12.139], [11.311, 6.236, 0.694], [13.094, 0.858, 4.558], [9.226, 8.687, 8.126], [2.054, 2.74, 10.954], [9.043, 2.338, 10.057], [4.591, 8.695, 13.456]], "Sb": [[7.079, 11.614, 8.69], [3.294, 10.906, 7.485], [7.832, 3.391, 3.61], [0.9, 4.528, 12.163], [3.624, 3.958, 1.553], [11.727, 3.523, 2.999], [7.312, 7.766, 6.897], [1.609, 0.873, 12.531], [9.594, 7.383, 10.165], [0.368, 13.442, 2.3], [11.48, 10.313, 0.861], [10.188, 0.377, 0.235]], "Se": [[8.12, 3.441, 13.531], [2.515, 8.06, 9.079], [8.269, 9.0, 4.772], [12.358, 8.893, 2.831], [11.193, 4.897, 8.52], [8.994, 4.336, 7.665], [10.184, 5.611, 2.479], [13.006, 5.682, 5.371], [12.823, 3.977, 7.212], [0.303, 7.084, 9.452], [3.148, 5.768, 3.39], [10.488, 0.854, 9.286], [7.322, 1.312, 10.975], [11.226, 12.557, 2.302], [1.375, 11.534, 3.679], [7.272, 1.874, 1.499], [3.64, 0.149, 2.072], [4.358, 9.263, 5.598], [8.631, 5.711, 5.796], [7.282, 7.744, 11.26], [11.156, 9.352, 10.895], [12.836, 9.221, 6.893], [10.227, 11.82, 6.515], [6.057, 4.485, 12.78], [4.855, 2.911, 6.044], [4.964, 10.253, 9.385], [8.313, 11.227, 10.955], [0.576, 0.656, 7.868], [3.123, 4.57, 8.268], [5.36, 5.79, 4.132], [6.127, 0.48, 9.128], [3.178, 5.784, 12.182], [1.104, 3.687, 1.071], [5.094, 11.187, 4.433], [11.644, 2.471, 0.542], [4.684, 12.723, 6.224], [0.97, 11.424, 0.12], [8.993, 9.571, 1.426], [2.481, 10.64, 1.746], [13.175, 7.144, 1.51], [6.758, 5.456, 10.805], [11.587, 7.34, 6.065], [8.297, 11.286, 5.17], [5.457, 8.762, 1.948], [2.811, 6.689, 7.227], [6.607, 11.317, 12.619], [5.388, 4.082, 8.129], [6.571, 6.744, 2.308], [2.612, 7.754, 13.452], [2.11, 12.584, 10.726], [4.069, 0.97, 13.48], [10.008, 2.213, 4.361], [3.361, 2.174, 3.424], [7.848, 11.591, 1.019], [2.759, 0.203, 8.796], [6.82, 1.831, 5.434], [12.149, 10.97, 5.491], [12.986, 7.959, 11.424], [1.256, 1.552, 5.762]]}}, "notes_on_the_results": {"why_null": "Values of r2scan_gap_ev and hse06_gap_ev that aren't known to be sound are left out."}, "run_times": ["the first learned potential's quench at 0.5 K/ps in LAMMPS, 4 melts to a run, 4 runs (400 to 401 atoms): 6,105 to 6,293 s each on 4 vCPUs (AMD EPYC).", "the second learned potential's quench at 0.5 K/ps in LAMMPS, 16 melts to a run: 7,442 s on 16 vCPUs (AMD EPYC).", "the second learned potential's quench of small cells in LAMMPS, 6 cells to a run: 96 s on 8 vCPUs (Intel Xeon).", "r²SCAN-D3 relaxation of the atoms in the DFT code, 6 cells to a run: 674 s on 16 vCPUs (Intel Xeon).", "HSE06 single point, 6 cells to a run: 321 s on 16 vCPUs (Intel Xeon).", "r²SCAN-D3 single point, 6 cells to a run: 325 s on 16 vCPUs (Intel Xeon)."]}